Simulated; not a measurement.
{"formula": "Ra2Cu2PaSe5", "space_group": "C2/m", "property": "orbital make-up of the electronic states", "method": {"name": "r²SCAN+rVV10, with Löwdin's projections of the states", "program": "our DFT code", "known_error": "In our tests on 61 crystals, our DFT code and VASP agreed within 0.05 eV on a centre and 1 point on a share nine times in ten, but another choice of orbitals often changes a share by 10 to 60% of itself, and typically moves a centre by 0.1 eV, or by 0.3 for an early metal's d and 0.7 for a metal's p."}, "notes": ["Our DFT code projects the states on free atoms' orbitals, made orthogonal by Löwdin's method, and our own script averages over energy, so counts and shares are approximate.", "A shell's centre is the mean energy of the middle 80% of its filled states, over all its element's atoms, and its marks are the means around their 10% and 90% points. Its count includes its share of the bonds, so a formally empty shell has one too.", "Energies are from the valence-band top, and states are counted down to −12 eV, or −17 for Pa 6d and Se 4p. A shell may have gaps between its marks, so its centre is a mean and needn't be a level. Weight in a distant band can pull a mark far out, and the centre too.", "In reality the 5f states of Pa are much changed by spin–orbit coupling and by correlation, which are left out, so their figures are only a rough guide.", "The shares of the highest filled and the lowest empty state are means over any states that are degenerate with them. Those within 0.3 eV can differ, since a flatter band nearby can outweigh that state.", "The rest of the states lies in shells that aren't named, such as most elements' outer s, or in no orbital, as between the atoms. Most metals' empty p shells aren't projected on, so their neighbours' counts and shares take in part of that weight.", "The empty d shell of Ra is projected on for the shares, and not for the counts.", "The d shells of Ra and Pa are wide enough to take in part of the neighbours' states, so their weight in the filled states can be too high.", "These states are calculated without spin–orbit coupling, which would split Se 4p, and could mix or swap the make-up of the band edges.", "The remaining notes are on the crystal's structure and ground state.", "Nearly all the compounds of Ra from which the hull is built are copies of like elements' compounds, so a missing competing phase is likelier than usual.", "Few compounds of Pa have been made, so a missing competing phase is likelier than usual.", "A partly filled 5f shell has several states in r²SCAN, and a calculation can end in one that is up to 0.1 eV per atom above the lowest, with another gap and another ranking of the magnetic orders.", "r²SCAN puts the filled 5f levels of protactinium too high and the empty ones too low, so the real gap may be much wider than r²SCAN's.", "r²SCAN+rVV10 can choose the wrong magnetic order, or give one to a crystal that really has none."], "caution": "The crystal's structure or ground state is in some doubt; see the notes after the results.", "structure": {"cell": {"a": 14.478, "b": 4.219, "c": 9.748, "beta": 115.64}, "sites": [["Ra", "4i", 0.1774, 0, 0.7012], ["Cu", "4i", 0.4518, 0, 0.7104], ["Pa", "2a", 0, 0, 0], ["Se", "2d", 0, 0.5, 0.5], ["Se", "4i", 0.1421, 0, 0.3095], ["Se", "4i", 0.3852, 0, 0.0628]], "relaxed_in": "r²SCAN+rVV10", "starting_structure": "a guess, made by putting other elements into another crystal's structure, with its cell estimated from like compounds, by learned potentials and a fit to DFT's volumes"}, "values": {"filled_shells": {"Cu 3d": {"electrons_per_atom": 9.7, "centre_eV": -3.11, "lower_mark_eV": -4.6, "upper_mark_eV": -1.9}, "Pa 6d": {"electrons_per_atom": 2.7, "centre_eV": null, "lower_mark_eV": null, "upper_mark_eV": -1.8}, "Pa 5f": {"electrons_per_atom": 1.8, "centre_eV": -1.81, "lower_mark_eV": -4.2, "upper_mark_eV": -0.5}, "Se 4p": {"electrons_per_atom": 4.9, "centre_eV": -3.91, "lower_mark_eV": -5.6, "upper_mark_eV": -1.9}}, "shares_within_0.3_eV_of_the_valence_band_top_percent": {"Pa 6d": 42, "Pa 5f": 29, "Ra 6d": 11, "Se 4p": 9, "Cu 3d": 3, "the rest": 6}, "shares_within_0.3_eV_of_the_conduction_band_bottom_percent": {"Pa 5f": 86, "Se 4p": 5, "Ra 6d": 3, "Pa 6d": 2, "Cu 3d": 1, "the rest": 2}, "shares_of_the_highest_filled_state_percent": {"Pa 6d": 64, "Se 4p": 12, "Ra 6d": 10, "Cu 3d": 5, "the rest": 9}, "shares_of_the_lowest_empty_state_percent": {"Pa 5f": 79, "Ra 6d": 7, "Se 4p": 3, "Cu 3d": 3, "the rest": 7}}, "ground_state": {"method": "r²SCAN+rVV10", "program": "our DFT code", "energy_above_hull_meV_per_atom": 0, "magnetic_order": "antiferromagnetic", "kind_of_order_is_decided_in_this_method": false}, "notes_on_the_results": {"notes": ["Part of Pa 6d lies far down, among the s bands, which pull its lower mark down to −14.1 eV, and can pull its centre too, which comes out at −5.26 eV, so neither is given as a value.", "The remaining notes are on the crystal's structure and ground state.", "The ground state's moments on protactinium are the spins alone, without the orbital moments that spin–orbit coupling brings. The real moments on protactinium, and their order, may be quite different, or they may vanish.", "The magnetic order is undecided, since the lowest states are too close to rank with confidence."]}, "run_times": {"this_property": ["Our DFT code, r²SCAN+rVV10 single point with density of states, 2 runs (20 atoms, 243 k-points, 784-point k-mesh for the density of states, spin-polarised): 12 to 14 min each on 16 vCPUs (Intel Xeon).", "Of these, the runs added for the analysis of the shells (methods run: r²SCAN+rVV10) used 3.9 vCPU-hours.", "Of these, the runs added for the analysis of the band edges (methods run: r²SCAN+rVV10) used 3.2 vCPU-hours.", "A calculation may also rest on runs that weren't added for it."]}}